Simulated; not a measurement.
{"property": "ideal shear strength", "host": "AuAl2", "host_structure": "fluorite-type", "load": "shear on (0 0 1) along [1 1 0]", "series": ["Ideal strengths of fluorite-type AuAl2", "The ideal strength of fluorite-type crystals in shear on (0 0 1) along [1 1 0]"], "definition": "The crystal's (0 0 1) planes, whose normal is z, are sheared evenly towards [1 1 0], which is x, with its atoms and the other five stresses relaxed. The ideal strength is the first peak of the true stress against the engineering strain, along a path that keeps the cell's periodicity and the symmetry that the load leaves. It is an upper bound for a crystal with no defects, and real ones usually fail far below it.", "method": "r²SCAN, PBEsol and RPBE each relaxed the crystal and followed its own path, in VASP 6.6.1 (a patched build), in a cell of 3 atoms with 2,744 k-points and Methfessel–Paxton smearing of 0.2 eV. All values are from plane waves to 600 eV and the PAW datasets Au_sv_GW and Al. Stresses were corrected for the basis's Pulay stress. An optimiser of ours relaxed whatever the load's symmetry leaves free, until what was left should change the stress by about 1% or 0.02 GPa, though a point, even the peak, can be some 6% high where the crystal is about to give way. The highest point was then nudged, within that symmetry, and relaxed again more tightly. A fall of under 2% or 0.12 GPa isn't counted as a peak. The peak is the highest calculated point, so its strain can be off by half a step, and its stress can be about 2% low. The runs had no spin. r²SCAN's path was tested near its highest stress, and further back if it was unstable there. The test took the phonons by finite displacements (Phonopy), at the 8 wavevectors of a supercell of 24 atoms with 162 k-points, and long waves in every direction from the elastic constants under that stress. It misses instabilities at other wavevectors, and any that has healed by that strain. Wavevectors are in the conventional cell's reciprocal vectors. There is no spin–orbit coupling, zero-point motion or temperature.", "known_errors": "On the cases calculated so far, the main method missed its check against published measurements, most of them taken from abstracts or at second hand: a crystal's lowest limit in shear differed from the stress at an indenter's first pop-in by 38% (1.9 GPa) at the median of 22 crystals, and was the higher in 12, and the order was right in 83% of the pairs whose measurements differ by over 30%. In a sample of cases, a finer k-mesh with less smearing moved most peaks by under 1%, but several metals' by up to 7%. Where a curve pauses, the mesh can also decide whether that pause counts as the first peak, and so change the value severalfold. Single points in a second code, our DFT code, on the same structures gave most peak stresses within 2%, and all over 1 GPa within 6%. A metal's first slope is less certain than its peak. ", "peak_stress_GPa": {"r2SCAN": 12.4, "PBEsol": 10.3, "RPBE": 8.88}, "agreement": "The methods span 3.52 GPa, or 33% of their mean size.", "strain_at_the_peak_percent": {"r2SCAN": 24.5, "PBEsol": 22.6, "RPBE": 21.0}, "how_the_path_ends": {"r2SCAN, PBEsol and RPBE": "The stress passes through a smooth peak."}, "earlier_instability": "In r²SCAN the path becomes unstable at about 13.7% strain and 7.75 GPa, which is 62% of its highest stress, by a long elastic wave that runs along about (-0.8, 0, 0.6) in x, y and z and moves the atoms along (0, -1, 0). Beyond that the crystal would leave this path. It may fail there, or turn into a less symmetric form that carries more, which wasn't followed.", "peak_stress_over_modulus_under_this_load_r2SCAN": 0.228, "unstrained_crystal": {"space_group": "Fm-3m (225)", "conventional_cell_to_which_the_indices_refer": {"r2SCAN": {"a_ang": 6.006}, "PBEsol": {"a_ang": 6.003}, "RPBE": {"a_ang": 6.097}}, "modulus_under_this_load_from_the_elastic_constants_r2SCAN_GPa": 54, "the_same_from_a_parabola_through_the_path's_first_three_points_r2SCAN_GPa": 53, "structure_r2SCAN": {"cell_ang": [[2.123, 2.123, 3.003], [2.123, -2.123, 3.003], [4.247, 0.0, 0.0]], "atoms_ang": ["Au 0.000 0.000 0.000", "Al 2.123 0.000 1.501", "Al 6.370 0.000 4.504"]}}, "path_r2SCAN": {"columns": ["strain_percent", "stress_GPa", "energy_meV_per_atom", "volume_change_percent", "strain_along_z_percent", "the_Al–Al_bond_that_stretches_most_ang"], "rows": ["0.0 | 0.0 | 0.0 | 0.0 | 0.0 | 3.003", "1.4 | 0.74 | 0.6 | 0.0 | 0.0 | 3.022", "3.5 | 1.83 | 3.6 | 0.0 | -0.2 | 3.054", "7.0 | 3.9 | 14.8 | -0.1 | -0.6 | 3.106", "10.5 | 6.0 | 34.2 | -0.1 | -1.0 | 3.157", "14.0 | 7.92 | 61.7 | -0.1 | -1.5 | 3.21", "17.5 | 9.78 | 96.6 | 0.0 | -2.2 | 3.263", "21.0 | 11.6 | 138.7 | 0.0 | -2.7 | 3.315", "22.8 | 12.3 | 162.1 | 0.2 | -2.9 | 3.34", "24.5 | 12.4 | 186.1 | 0.4 | -3.0 | 3.363", "26.2 | 12.1 | 209.4 | 0.6 | -3.3 | 3.397", "28.0 | 11.8 | 232.5 | 0.9 | -3.4 | 3.424"]}, "tests_of_stability_r2SCAN": {"columns": ["strain_percent", "lowest_phonon", "stiffness_of_the_softest_long_wave_GPa"], "rows": ["7.0 | 1.55 THz at q = (0.5, 0.5, -0.5) | 18.9", "10.5 | 1.38 THz at q = (0.5, 0.5, -0.5) | 13.0", "14.0 | 1.15 THz at q = (0.5, 0.5, -0.5) | -1.3", "22.8 | 0.47i THz at q = (0.5, 0.5, -0.5) | -18.8"]}, "path_PBEsol_strain_percent_and_stress_GPa": "0.0 0.0; 1.4 0.69; 3.5 1.7; 7.0 3.55; 10.5 5.49; 14.0 7.16; 17.5 8.76; 21.0 10.1; 22.6 10.3; 24.5 10.0; 28.0 9.44", "path_RPBE_strain_percent_and_stress_GPa": "0.0 0.0; 1.4 0.65; 3.5 1.56; 7.0 3.24; 10.5 4.98; 14.0 6.53; 17.5 7.98; 21.0 8.88; 24.5 8.54", "at_the_highest_stress_r2SCAN": {"space_group": "C2/m (12)", "stresses_xx_yy_zz_yz_xz_xy_GPa_tension_positive": [0.01, 0.01, 0.02, 0.0, 12.4, 0.0], "bonds_in_the_cell_with_their_lengths_unstrained_and_here_ang": ["2 Al–Al: 3.00 to 3.36", "2 Au–Al: 2.60 to 2.78", "1 Al–Al: 3.00 to 3.05", "4 Au–Al: 2.60 to 2.63", "1 Al–Al: 3.00 to 3.01", "2 Au–Al: 2.60 to 2.52", "2 Al–Al: 3.00 to 2.78"], "structure": {"cell_ang": [[2.92, 2.136, 2.914], [2.92, -2.136, 2.914], [4.369, 0.0, 0.0]], "atoms_ang": ["Au 0.000 0.000 0.000", "Al 2.346 0.000 1.498", "Al 7.863 0.000 4.329"]}}, "run_times": ["r²SCAN relaxation of the crystal, in VASP (3 atoms): 247 s on 16 vCPUs (AMD EPYC).", "r²SCAN relaxations along the path, in VASP, 3 runs (3 atoms): 1,263 to 1,350 s each on 16 vCPUs (AMD EPYC, Intel Xeon).", "r²SCAN phonons and stiffness of the unstrained crystal, in VASP (24 atoms): 1,715 s on 32 vCPUs (AMD EPYC).", "r²SCAN phonons and stiffness of the strained crystal, in VASP, 4 runs (24 atoms): 5,098 to 5,778 s each on 32 vCPUs (AMD EPYC).", "PBEsol relaxation of the crystal, in VASP (3 atoms): 29 s on 16 vCPUs (AMD EPYC).", "PBEsol relaxations along the path, in VASP (3 atoms): 854 s on 16 vCPUs (AMD EPYC).", "RPBE relaxation of the crystal, in VASP (3 atoms): 33 s on 16 vCPUs (AMD EPYC).", "RPBE relaxations along the path, in VASP (3 atoms): 979 s on 16 vCPUs (AMD EPYC)."]}